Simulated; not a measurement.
{"property": "local vibrational modes of a defect", "host": "α-quartz SiO₂", "formula": "SiO2", "defect": "B on a site of Si paired with F on a site of O", "symbol": "B_Si–F_O", "charge": "0", "space_group_of_the_host": "P3_221", "series": ["Local modes of B on a site of Si paired with another defect, in α-quartz SiO₂", "Local modes of B_Si–F_O in α-quartz SiO₂, by charge", "Local modes of B_Si–F_O(0) across hosts"], "method": "Every value is calculated by DFT, and not measured, in the plane-wave PAW program VASP 6.6.1, and is in the meta-GGA r²SCAN unless it's under another method's name. The cell has 72 sites, on the lattice of r²SCAN in our DFT code, with one mean-value k-point, a cutoff of 500 eV and the PAW files B_GW, F_GW_new, O_GW_new and Si. Each run began with a rough one in PBEsol. The form and spin that it starts from were the lowest at this charge in HSE06, in a search of many sites, shapes and spins in our DFT code, on an earlier build, in which this charge is stable for some Fermi levels. That leaves out states whose carrier spreads into the host's bands. Such a search misses a lower form in about 4% of cases. r²SCAN relaxed that start, and moved each light atom (B#2 and F#1) by ±0.02 Å along three axes. The other force constants began as the perfect supercell's in r²SCAN, with guessed springs for new bonds. Those that a local mode needs were then calculated, by further moves along it, until at least 95% of it lay along calculated moves. That analysis is by our own code. To compare methods, the screened hybrid HSE06 and the GGAs PBEsol and RPBE were each set to relax the defect in that cell, and to move it there along the highest of those modes, up to three (only the highest of a degenerate set), allowing for a small change in their shape. All keep that one lattice. Each method's own would change its values. There is no dispersion term, spin–orbit coupling, temperature or zero-point expansion of the lattice.", "lab_check": "For modes of heavier atoms, r²SCAN passed a check against 45 measured lines in semiconductors, with none in an oxide. It found no mode for one. Its harmonic values of the rest were 2.0% off on average and 9% at worst, and its changes between defects in one host were 8% off, with the right sign in 269 of the 270 that were over 3%. HSE06 was about 2% off, and PBEsol and RPBE 3 to 4% too low. Over both H and heavier atoms, 45 isotope shifts were 4.6% off. Most of the measured lines were read in abstracts, reviews and tables, and no mode in a gap of the host's bands was among them.", "known_error": "In 95 defects in oxides, nitrides and other crystals with wide gaps, a cell of about twice this size changed local modes by 0.5% on average and 2.6% at most, but for one that relaxed otherwise. A 2×2×2 k-mesh changed those of about 120 defects by 0.2% on average and 3% at most. Harder PAW files at 950 eV changed 115 defects' modes by 0.5% on average and 7% at most. Moving every atom changed three defects' by at most 0.2%. A mode near a band's edge can count as local in one cell and not in another, and one can be missed if it's weakly localised, above all in a gap, or if it lies mostly on a displaced neighbour. Under 1,000 cm⁻¹ HSE06's values, which come from its forces, are now and then rough. ", "definitions": "A local mode here lies outside the perfect crystal's phonon bands (over 1% above their top, or in a gap and 2.5% clear of them), and has at least 30% of its kinetic energy on the light atoms and their neighbours. The defect's other atoms may have modes of their own, which are given apart, and only where they were calculated and lie over 2% above the bands. The point group is that of the atoms within about 3 Å of the defect, to 0.05 Å. Modes that it makes degenerate are given as one, at their mean, since the cell's shape and its k-points can split them, and can lower the point group too. Wavenumbers are harmonic unless they're called anharmonic, and are for each element's commonest isotope. Whether a mode shows in infrared absorption or Raman scattering isn't calculated. A light atom's force constants and own wavenumbers are with every other atom held, along its three principal axes, and aren't lines of a spectrum. Its quartiles are those of the wavenumbers among which its kinetic energy along that axis is shared once all atoms move. Inside the host's bands these are rough, since they rest mostly on the perfect crystal's force constants, and are no sharp lines. A small v is a vacancy.", "structure_in_r²SCAN": {"shape": "One F lies on a 2-fold site of O, with 1 Si at 1.58 Å. One B lies 0.65 Å from a 4-fold site of Si, with 3 O at 1.37 Å. Those two atoms are 2.46 Å apart.", "point_group": "C1", "atoms_Å": {"F#1": "0.000 0.000 0.000", "B#2": "-0.069 -1.722 -1.752", "O#3": "-0.490 -2.622 -0.813", "O#4": "1.275 -1.611 -1.981", "O#5": "-0.939 -0.969 -2.502", "Si#6": "1.027 1.081 0.529", "Si#7": "-1.398 -3.189 0.390", "Si#8": "-2.438 -1.065 -3.099", "Si#9": "2.333 -1.049 -3.071"}, "largest_force_left_eV/Å": 0.008}, "electrons_in_r²SCAN": {"net_spin_μB": 0, "least_gap_within_one_spin_at_the_k_point_eV": 7.05, "energies_of_other_net_spins_above_it_unrelaxed_eV": {"2 μB": 7.11}}, "top_of_the_host's_phonon_bands_in_r²SCAN": "1226 cm⁻¹, from the force constants of a perfect cell of 144 sites. Those lack the long-range field of the longest longitudinal optical waves, which may lie higher, or in a gap. Without that field a gap among the optical bands can also close, and a mode in it then isn't listed.", "local_modes": [{"r²SCAN_wavenumber_cm⁻¹": 1352, "degeneracy": 1, "lies": "10% above the host's phonon bands", "motion": "It mainly stretches O#3–B#2.", "shares_of_its_kinetic_energy": {"B#2": 0.53, "O#3": 0.27, "O#4": 0.07}, "moves_for_a_longest_of_1": {"B#2": "0.51 0.56 -0.65", "O#3": "-0.23 -0.34 0.43", "O#4": "-0.28 -0.05 0.10", "O#5": "0.06 -0.07 0.08"}, "changes_of_bonds_with_those_moves": {"B#2–O#3": 1.56, "B#2–O#4": -0.95, "B#2–O#5": -0.46}, "direction_of_B#2's_move": "50° from the c axis", "isotopes_in_r²SCAN": [{"change": "¹⁰B in place of ¹¹B at B#2", "wavenumber_cm⁻¹": 1388, "shift_cm⁻¹": 36.2}, {"change": "¹⁸O in place of ¹⁶O at O#3", "wavenumber_cm⁻¹": 1339, "shift_cm⁻¹": -13.0}], "by_method_cm⁻¹": {"r²SCAN": 1352, "HSE06": 1377, "PBEsol": 1340, "RPBE": 1313}, "methods'_range_as_%_of_their_mean": 4.7}, {"r²SCAN_wavenumber_cm⁻¹": 1334, "degeneracy": 1, "lies": "9% above the host's phonon bands", "shares_of_its_kinetic_energy": {"B#2": 0.53, "O#4": 0.16, "O#5": 0.15, "O#3": 0.03}, "moves_for_a_longest_of_1": {"B#2": "0.87 -0.36 0.34", "O#3": "0.05 0.11 -0.14", "O#4": "-0.43 -0.06 0.13", "O#5": "-0.34 0.18 -0.23"}, "changes_of_bonds_with_those_moves": {"B#2–O#3": -0.39, "B#2–O#4": -1.21, "B#2–O#5": 1.37}, "direction_of_B#2's_move": "70° from the c axis", "isotopes_in_r²SCAN": [{"change": "¹⁰B in place of ¹¹B at B#2", "wavenumber_cm⁻¹": 1371, "shift_cm⁻¹": 36.2}], "by_method_cm⁻¹": {"r²SCAN": 1334, "HSE06": 1361, "PBEsol": 1323, "RPBE": 1295}, "methods'_range_as_%_of_their_mean": 4.9}, {"r²SCAN_wavenumber_cm⁻¹": 936, "degeneracy": 1, "lies": "in the gap between the host's phonon bands, from 861 to 1062 cm⁻¹", "shares_of_its_kinetic_energy": {"O#5": 0.26, "Si#8": 0.24, "B#2": 0.17, "O#3": 0.09, "Si#7": 0.08, "O#4": 0.06}, "moves_for_a_longest_of_1": {"F#1": "-0.06 -0.05 -0.04", "B#2": "0.43 -0.65 0.61", "O#3": "-0.43 -0.12 0.39", "O#4": "0.03 0.29 -0.38", "O#5": "0.94 0.19 0.29", "Si#6": "0.05 0.03 0.03", "Si#7": "0.24 0.15 -0.32", "Si#8": "-0.67 -0.05 -0.29", "Si#9": "-0.11 -0.10 0.14"}, "changes_of_bonds_with_those_moves": {"B#2–O#3": -0.24, "B#2–O#4": -0.15, "B#2–O#5": 0.31, "F#1–Si#6": 0.15}, "isotopes_in_r²SCAN": [{"change": "¹⁰B in place of ¹¹B at B#2", "wavenumber_cm⁻¹": 943, "shift_cm⁻¹": 7.2}], "by_method_cm⁻¹": {"r²SCAN": 936, "HSE06": 944, "PBEsol": 916, "RPBE": 906}, "methods'_range_as_%_of_their_mean": 4.1}, {"r²SCAN_wavenumber_cm⁻¹": 925, "degeneracy": 1, "lies": "in the gap between the host's phonon bands, from 861 to 1062 cm⁻¹", "motion": "It mainly stretches Si#6–F#1.", "shares_of_its_kinetic_energy": {"F#1": 0.48, "Si#6": 0.44}, "moves_for_a_longest_of_1": {"F#1": "-0.64 -0.69 -0.34", "B#2": "-0.04 -0.09 -0.12", "O#3": "0.00 0.02 0.05", "O#4": "0.05 0.02 0.03", "O#5": "-0.10 0.04 -0.02", "Si#6": "0.50 0.54 0.27", "Si#8": "0.05 -0.01 0.02"}, "changes_of_bonds_with_those_moves": {"F#1–Si#6": 1.79}, "direction_of_F#1's_move": "70° from the c axis", "isotopes_in_r²SCAN": [{"change": "³⁰Si in place of ²⁸Si at Si#6", "wavenumber_cm⁻¹": 911, "shift_cm⁻¹": -13.6}]}, {"r²SCAN_wavenumber_cm⁻¹": 904, "degeneracy": 1, "lies": "in the gap between the host's phonon bands, from 861 to 1062 cm⁻¹, but so near them that the longest longitudinal optical waves, which the cell lacks, may reach it", "shares_of_its_kinetic_energy": {"Si#9": 0.27, "O#4": 0.21, "B#2": 0.17, "Si#7": 0.15, "O#3": 0.1}, "moves_for_a_longest_of_1": {"B#2": "-0.84 -0.36 0.41", "O#3": "-0.25 -0.26 0.53", "O#4": "-0.59 -0.30 0.65", "O#5": "0.00 0.12 -0.18", "Si#7": "0.32 0.23 -0.43", "Si#8": "0.11 -0.03 0.08", "Si#9": "0.54 0.26 -0.51"}, "changes_of_bonds_with_those_moves": {"B#2–O#3": -0.16, "B#2–O#4": 0.21}, "isotopes_in_r²SCAN": [{"change": "¹⁰B in place of ¹¹B at B#2", "wavenumber_cm⁻¹": 911, "shift_cm⁻¹": 6.9}]}], "light_atoms_in_r²SCAN": [{"atom": "B#2", "neighbours_Å": {"O#3": 1.367, "O#4": 1.368, "O#5": 1.373}, "principal_axes": [{"axis": "-0.75 -0.42 0.51", "force_constant_eV/Å²": 51.5, "own_wavenumber_cm⁻¹": 1128, "quartiles_cm⁻¹": [900, 1330, 1350]}, {"axis": "0.65 -0.53 0.54", "force_constant_eV/Å²": 49.6, "own_wavenumber_cm⁻¹": 1107, "quartiles_cm⁻¹": [940, 1330, 1330]}, {"axis": "0.04 0.74 0.67", "force_constant_eV/Å²": 13.2, "own_wavenumber_cm⁻¹": 571, "quartiles_cm⁻¹": [550, 630, 630]}]}, {"atom": "F#1", "neighbours_Å": {"Si#6": 1.582}, "principal_axes": [{"axis": "-0.63 -0.69 -0.35", "force_constant_eV/Å²": 35.6, "own_wavenumber_cm⁻¹": 714, "quartiles_cm⁻¹": [330, 750, 920]}, {"axis": "-0.70 0.32 0.63", "force_constant_eV/Å²": 4.18, "own_wavenumber_cm⁻¹": 245, "quartiles_cm⁻¹": [170, 210, 270]}, {"axis": "0.32 -0.65 0.69", "force_constant_eV/Å²": 3.37, "own_wavenumber_cm⁻¹": 219, "quartiles_cm⁻¹": [110, 160, 240]}]}], "bonds_by_method_Å": {"mean from B#2 to O#3, O#4 and O#5": {"r²SCAN": 1.37, "HSE06": 1.365, "PBEsol": 1.374, "RPBE": 1.381}, "F#1–Si#6": {"r²SCAN": 1.582, "HSE06": 1.578, "PBEsol": 1.591, "RPBE": 1.598}}, "host_crystal": {"primitive_cell_Å": ["4.9192 0.0000 0.0000", "-2.4596 4.2602 0.0000", "0.0000 0.0000 5.4160"], "supercell_matrices": {"72 sites": [[-1, -2, -1], [1, 2, -1], [2, 0, -1]]}}, "run_times": ["r²SCAN relaxation, force constants and local modes, in VASP, in the small cell (72 atoms): 2,696 s on 16 vCPUs (AMD EPYC).", "HSE06 relaxation and displacements, in VASP, in the small cell (72 atoms): 2,566 s on 16 vCPUs (AMD EPYC).", "PBEsol relaxation and displacements, in VASP, in the small cell (72 atoms): 446 s on 16 vCPUs (AMD EPYC).", "RPBE relaxation and displacements, in VASP, in the small cell (72 atoms): 319 s on 16 vCPUs (Intel Xeon).", "r²SCAN single point at another spin, in VASP, in the small cell (72 atoms): 146 s on 16 vCPUs (AMD EPYC)."]}